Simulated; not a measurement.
{"series": "Pairs of F on a site of O with a defect on a site of Al in α-Al2O3, at the charge 0", "what_changes": "the partner", "about": "These values are gathered from the members' own records, and the series may have further members that aren't given here. A pair of members is compared in the methods that have both. The methods disagree on it if two put it in opposite orders, each by more than any stated margin, and it's otherwise too close to tell if one is within that margin. Signs are counted likewise. A percentage is null where the mean size is within the margin. Agreement between methods doesn't show that they're right.", "quantities": [{"quantity": "the relaxation volume, in Å³", "methods_and_checks": ["Plane-wave PAW DFT, from supercells' stresses, with each method on its own lattice. Against measurements, and as a share of their mean size, HSE06 missed the volumes of 12 dopants in Si, Ge, GaAs and diamond by 20% on average, the pressure shifts of 16 levels in Si, Ge, GaAs and InP by 19%, and the traceless dipoles of 6 defects in Si and diamond by 26%, with every clear sign right. Most of those levels' shifts are largely the band's own. No other host was checked, and so no oxide or nitride."], "members": [{"member": "C on a site of Al", "HSE06": 1.0, "DD-r²SCAN": 0.7, "r²SCAN": 1.0}, {"member": "Ca on a site of Al", "HSE06": 12.7, "DD-r²SCAN": 12.4, "r²SCAN": 12.6}, {"member": "Ge on a site of Al", "HSE06": 11.6, "DD-r²SCAN": 11.2, "r²SCAN": 11.6}, {"member": "Hf on a site of Al", "HSE06": 18.2, "DD-r²SCAN": 17.7, "r²SCAN": 18.0}, {"member": "Mg on a site of Al", "HSE06": 4.9, "DD-r²SCAN": 4.5, "r²SCAN": 4.7, "HSEsol": 4.6}, {"member": "Zn on a site of Al", "HSE06": 6.1, "DD-r²SCAN": 5.7, "r²SCAN": 5.8, "HSEsol": 5.6}, {"member": "Zr on a site of Al", "HSE06": 16.8, "DD-r²SCAN": 16.1, "r²SCAN": 16.9}, {"member": "a vacancy of Al", "HSE06": 4.0, "DD-r²SCAN": 3.7, "r²SCAN": 2.8, "HSEsol": 3.6}], "agreement": {"margin": 0.7, "all methods": {"on_each_member's_sign": {"agree": 7, "disagree": 0, "too_close_to_tell": 1}, "on_each_pair's_order": {"agree": 28, "disagree": 0}}, "DD-r²SCAN against HSE06": {"on_each_member's_sign": {"agree": 7, "disagree": 0, "too_close_to_tell": 1}, "on_each_pair's_order": {"agree": 28, "disagree": 0}, "mean_difference": -0.412, "mean_absolute_difference_as_percent_of_the_mean_size": 4.4, "mean_absolute_difference_in_changes_between_members_as_percent_of_their_mean_size": 1.9}, "r²SCAN against HSE06": {"on_each_member's_sign": {"agree": 8, "disagree": 0}, "on_each_pair's_order": {"agree": 28, "disagree": 0}, "mean_difference": -0.238, "mean_absolute_difference_as_percent_of_the_mean_size": 2.8, "mean_absolute_difference_in_changes_between_members_as_percent_of_their_mean_size": 5.3}, "HSEsol against HSE06": {"on_each_member's_sign": {"agree": 3, "disagree": 0}, "on_each_pair's_order": {"agree": 3, "disagree": 0}, "mean_difference": -0.4, "mean_absolute_difference_as_percent_of_the_mean_size": 8.0, "mean_absolute_difference_in_changes_between_members_as_percent_of_their_mean_size": 9.5}}}]}